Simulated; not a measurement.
{"material": "R-3 MgTiO₃(0001) on C2/c MgGeO₃(110)", "family": "junctions of semiconductors and insulators", "design": {"substrate": "MgGeO3", "film": "MgTiO3", "fit": 1}, "method": "One abrupt interface between two stoichiometric slabs in vacuum, at 0 K, with the film strained to the substrate. Indices are on the axes of each space group's standard setting. Each crystal was relaxed beforehand in r²SCAN+rVV10 in VASP. The learned potential PET-MAD ranked its faces and endings, and with D3 chose the arrangement, and but for magnetic metals and some other magnets set the film's thinning and inner displacements and each slab's far face, which DFT holds as they are. r²SCAN+rVV10 in our DFT code (PAW, 480 eV, dipole correction) relaxed up to 6 Å on each side of the interface, and the same atoms of each slab alone, for up to three pairs of endings. The values are those of the pair with the highest work of separation less the cost of its two cuts, which is the potential's less what the bare slabs gain in DFT. Band edges are those of the unstrained bulk crystals in HSE06, plus any spin–orbit shift from r²SCAN in VASP, lined up by the atoms' potentials in each slab's middle, and followed to the interface along any field there.", "check_against_measurements": {"summary": "The valence offsets were compared with published measurements on 103 pairs, whatever face was measured, and the conduction offsets on 40, many of them derived from measured gaps. They were 0.91 and 0.93 eV off (root mean square). Half of the valence offsets were within 0.38 eV, but 19 missed by over 1 eV, and the worst by 3.9 eV. Sorted afterwards, those with a face that is said to be made neutral by a partly filled plane, or with a warning of a field, did no better than predicting no change, and those with a gap of over 6 eV were about 1.2 eV off. The work and the dipole are unchecked. About a fifth of the library was added after this comparison: most of its magnets, ordered alloys and semimetals, every crystal of over 24 atoms, and those with Pr, Nd or a noble gas.", "properties": {"valence offset": {"bar": "missed, with a mean error in a change of 0.92 eV, against a bar of 0.35 and 1.76 for predicting no change", "least_change_taken_as_resolved": "0.95 eV"}, "conduction offset": {"bar": "missed, with a mean error in a change of 0.70 eV, against a bar of 0.35 and 1.42 for predicting no change", "least_change_taken_as_resolved": "0.95 eV"}}}, "known_limit": "Our DFT code often warns that a k-mesh, which is shifted off Γ, lacks the crystal's symmetry. For 107 bulk crystals with that warning, the HSE06 gaps were within 0.1 eV of VASP's. Its effect on the slabs is untested.", "warnings": ["Nothing tests how far the two crystals would react in time, or whether this interface could be grown. Other faces, endings or oxygen contents can give very different values."], "substrate": {"formula": "MgGeO3", "space_group": "C2/c", "lattice_lengths_A": [9.559, 8.865, 5.145], "face": "(110)", "cells_in_the_ending": 1, "outer_planes_before_relaxing": "O, MgO at 0.6 Å, GeO at 1.2 Å, MgO at 1.6 Å", "on_the_relaxed_bare_face": "each element's outermost atom lies at a depth of 0.0 Å for O, 0.7 Å for Mg and 1.0 Å for Ge", "hse06_gap_eV": 4.59, "r2scan_rvv10_gap_without_spin_orbit_coupling_eV": 3.4, "spin_orbit_coupling_included": true, "bare_ionisation_energy_eV": 8.17, "bare_electron_affinity_eV": 3.58}, "film": {"formula": "MgTiO3", "space_group": "R-3", "lattice_lengths_A": [5.045, 5.045, 13.805], "face": "(0001)", "cells_in_the_ending": 1, "outer_planes_before_relaxing": "Mg, O₃ at 0.9 Å, Ti at 1.7 Å, Ti at 2.3 Å", "on_the_relaxed_bare_face": "each element's outermost atom lies at a depth of 0.0 Å for Mg, 0.3 Å for O and 1.1 Å for Ti", "note": "The lattice lengths are the unstrained crystal's, and the bare levels the strained film's.", "hse06_gap_eV": 5.27, "r2scan_rvv10_gap_without_spin_orbit_coupling_eV": 4.02, "spin_orbit_coupling_included": false, "bare_ionisation_energy_eV": 6.97, "bare_electron_affinity_eV": 1.71}, "fit": "3 cells of MgTiO₃(0001) on 2 of MgGeO₃(110), with [1-210] along [001], in 66.5 Å² and 240 atoms; the film is strained by +4.0% and −3.3% in the plane and +0.1% along its normal", "values": {"valence_offset_eV": 0.14, "conduction_offset_eV": 0.82, "work_of_separation_J_per_m2": 1.16, "shortest_distance_across_A": 1.94, "interface_dipole_eV": -1.06, "alignment": "between types I and II, as the two valence edges are nearly level"}, "standard_errors": {}, "definitions": {"valence_offset_eV": "The film's valence edge less the substrate's.", "conduction_offset_eV": "The film's conduction edge less the substrate's.", "work_of_separation_J_per_m2": "The energy to part the interface into two relaxed slabs, with the film still strained.", "shortest_distance_across_A": "The shortest distance between an atom of the substrate and one of the film.", "interface_dipole_eV": "How far joining raises the film's levels against the substrate's, from where a common vacuum level puts them."}, "search": ["the learned potential PET-MAD, with D3's dispersion, relaxed 32 placings, and has a work of separation of 1.22 J/m² for this one", "MgGeO₃ ends, before relaxing and in one cell of its face, in O, MgO at 0.6 Å, GeO at 1.2 Å, MgO at 1.6 Å", "MgTiO₃ ends, before relaxing and in one cell of its face, in Mg, O₃ at 0.9 Å, Ti at 1.7 Å, Ti at 2.3 Å"], "other_endings": [], "bonding": "shortest distance across 1.94 Å (Mg–O, the film's atom first); contacts within 1.17 times their covalent radii and 0.7 Å of both atoms' shortest: Mg–O 6.0 per nm² at 1.94–2.30 Å, O–Mg 4.5 per nm² at 2.03–2.13 Å", "structure": {"cell_A": [[5.145, 0.0, 0.0], [-1.734, 12.921, 0.0], [0.0, 0.0, 50.4]], "symbols": "O Mg O Ge O Mg O O Ge O O Ge O O Mg O Ge O Mg O O Mg O Ge O Mg O O Ge O O Ge O O Mg O Ge O Mg O O Mg O Ge O Mg O O Ge O O Ge O O Mg O Ge O Mg O O Mg O Ge O Mg O O Ge O O Ge O O Mg O Ge O Mg O O Mg O Ge O Mg O O Ge O O Ge O O Mg O Ge O Mg O O Mg O Ge O Mg O O Ge O O Ge O O Mg O Ge O Mg O Mg O O O Ti Ti O O O Mg Mg O O O Ti Ti O O O Mg Mg O O O Ti Ti O O O Mg Mg O O O Ti Ti O O O Mg Mg O O O Ti Ti O O O Mg Mg O O O Ti Ti O O O Mg Mg O O O Ti Ti O O O Mg Mg O O O Ti Ti O O O Mg Mg O O O Ti Ti O O O Mg Mg O O O Ti Ti O O O Mg Mg O O O Ti Ti O O O Mg Mg O O O Ti Ti O O O Mg", "substrate_atoms": 120, "positions_from_the_learned_potential_A": [[3.57, 6.32, 6.52], [3.73, 1.53, 7.18], [2.98, 3.43, 7.15], [3.66, 4.98, 7.55], [2.01, 1.02, 7.88], [1.35, 2.86, 8.31], [0.24, 4.7, 8.13], [4.75, 1.97, 8.82], [1.08, 6.11, 8.91], [2.77, 5.46, 9.11], [2.3, 2.82, 10.12], [3.99, 2.24, 10.32], [-0.5, 12.86, 10.44], [-0.29, 3.66, 11.0], [3.81, 5.56, 11.07], [3.89, 0.99, 11.52], [1.4, 3.4, 11.57], [2.15, 4.87, 11.98], [2.13, 0.2, 12.28], [1.31, 2.1, 12.7], [-0.5, 5.88, 13.03], [4.7, 1.31, 13.46], [3.81, 3.11, 13.75], [-0.59, 4.58, 14.19], [2.94, 0.52, 14.19], [2.13, 2.4, 14.61], [1.11, 4.31, 14.74], [0.44, 1.5, 15.27], [1.98, 5.74, 15.42], [3.69, 5.17, 15.66], [3.14, 2.42, 16.52], [4.84, 1.85, 16.76], [1.23, 6.09, 16.92], [0.57, 3.29, 17.44], [-0.45, 5.2, 17.58], [4.75, 0.62, 17.99], [2.27, 3.01, 17.99], [3.02, 4.49, 18.43], [2.13, 6.28, 18.73], [2.17, 1.72, 19.15], [0.37, 5.5, 19.48], [0.42, 0.93, 19.91], [4.67, 2.73, 20.15], [0.27, 4.19, 20.6], [3.81, 0.13, 20.68], [2.99, 2.03, 21.02], [1.97, 3.93, 21.15], [1.33, 1.13, 21.71], [2.81, 5.37, 21.86], [-0.62, 4.8, 22.04], [4.02, 2.12, 22.87], [0.55, 1.49, 23.19], [2.1, 5.65, 23.37], [1.36, 2.97, 23.85], [0.35, 4.85, 23.82], [0.47, 0.17, 24.28], [3.1, 2.76, 24.28], [3.89, 4.17, 24.83], [3.37, 5.89, 25.73], [3.07, 1.48, 25.39], [2.7, 12.78, 6.52], [2.87, 7.99, 7.18], [2.11, 9.89, 7.15], [2.79, 11.44, 7.55], [1.15, 7.48, 7.88], [0.49, 9.32, 8.31], [-0.63, 11.16, 8.13], [3.89, 8.43, 8.82], [0.21, 12.57, 8.91], [1.9, 11.92, 9.11], [1.43, 9.28, 10.12], [3.12, 8.7, 10.32], [0.36, 6.4, 10.44], [-1.16, 10.12, 11.0], [2.94, 12.02, 11.07], [3.02, 7.45, 11.52], [0.53, 9.87, 11.57], [1.28, 11.33, 11.98], [1.26, 6.66, 12.28], [0.44, 8.56, 12.7], [-1.36, 12.34, 13.03], [3.83, 7.77, 13.46], [2.94, 9.57, 13.75], [-1.46, 11.04, 14.19], [2.08, 6.98, 14.19], [1.26, 8.86, 14.61], [0.25, 10.77, 14.74], [-0.42, 7.96, 15.27], [1.12, 12.2, 15.42], [2.82, 11.63, 15.66], [2.27, 8.88, 16.52], [3.97, 8.31, 16.76], [0.37, 12.55, 16.92], [-0.3, 9.75, 17.44], [-1.31, 11.66, 17.58], [3.88, 7.08, 17.99], [1.4, 9.48, 17.99], [2.15, 10.95, 18.43], [1.26, 12.74, 18.73], [1.31, 8.18, 19.15], [-0.5, 11.96, 19.48], [-0.45, 7.4, 19.91], [3.8, 9.19, 20.19], [-0.6, 10.66, 20.61], [2.93, 6.62, 20.66], [2.13, 8.48, 21.1], [1.08, 10.41, 21.24], [0.44, 7.61, 21.82], [1.97, 11.83, 21.91], [-1.49, 11.23, 22.08], [3.23, 8.6, 23.04], [-0.26, 7.93, 23.35], [1.28, 12.08, 23.47], [0.59, 9.39, 24.03], [-0.51, 11.27, 23.86], [-0.26, 6.69, 24.6], [2.3, 9.05, 24.53], [3.1, 10.53, 25.06], [2.21, 12.67, 25.21], [2.24, 7.6, 25.39], [3.2, 10.99, 43.88], [3.49, 0.71, 43.56], [-0.78, 12.47, 43.55], [1.34, 10.94, 43.57], [-0.01, 0.87, 42.74], [0.8, 12.35, 42.23], [2.51, 12.47, 41.4], [1.62, 0.79, 41.35], [4.55, 2.26, 41.35], [2.72, 2.27, 40.42], [0.09, 0.91, 39.86], [-0.9, 12.19, 38.94], [1.77, 11.02, 38.96], [3.38, 0.92, 38.95], [0.79, 12.36, 38.14], [2.79, 2.31, 37.53], [-0.1, 11.1, 36.74], [2.38, 12.26, 36.71], [1.94, 0.83, 36.73], [0.08, 0.85, 35.84], [0.84, 12.39, 35.24], [1.02, 2.14, 34.33], [3.69, 0.97, 34.36], [-1.02, 12.41, 34.35], [3.27, 10.93, 33.54], [0.12, 0.88, 32.93], [1.82, 1.05, 32.13], [4.3, 2.21, 32.11], [2.69, 12.31, 32.12], [0.82, 12.33, 31.2], [3.35, 10.97, 30.63], [3.58, 0.77, 29.59], [-0.72, 12.45, 29.75], [1.5, 10.98, 29.72], [0.21, 0.99, 28.89], [0.91, 12.32, 28.32], [2.42, 12.42, 27.23], [1.62, 0.73, 27.59], [4.76, 2.39, 27.55], [2.88, 2.16, 27.18], [2.64, 2.37, 43.88], [1.2, 5.01, 43.56], [3.8, 3.85, 43.55], [0.78, 2.32, 43.57], [2.85, 5.18, 42.74], [0.24, 3.74, 42.23], [1.95, 3.85, 41.4], [-0.67, 5.1, 41.35], [2.26, 6.56, 41.35], [0.42, 6.58, 40.42], [2.94, 5.21, 39.86], [3.69, 3.57, 38.94], [1.21, 2.41, 38.96], [1.09, 5.23, 38.95], [0.24, 3.75, 38.14], [0.5, 6.62, 37.53], [4.48, 2.49, 36.74], [1.82, 3.65, 36.71], [-0.35, 5.13, 36.73], [2.93, 5.15, 35.84], [0.28, 3.77, 35.24], [3.87, 6.44, 34.33], [1.39, 5.28, 34.36], [3.56, 3.79, 34.35], [2.72, 2.31, 33.54], [2.98, 5.18, 32.93], [-0.47, 5.36, 32.13], [2.01, 6.52, 32.11], [2.13, 3.7, 32.12], [0.29, 3.72, 31.18], [2.83, 2.34, 30.63], [1.25, 5.05, 29.73], [3.95, 3.87, 29.66], [1.0, 2.39, 29.75], [2.87, 5.19, 28.92], [0.35, 3.91, 28.2], [2.1, 3.91, 27.56], [-0.37, 5.3, 27.26], [2.45, 6.5, 27.55], [0.76, 6.98, 26.59], [0.35, 6.68, 43.88], [-1.09, 9.32, 43.56], [1.51, 8.16, 43.55], [3.63, 6.63, 43.57], [0.55, 9.49, 42.74], [3.1, 8.05, 42.23], [-0.35, 8.16, 41.4], [2.18, 9.41, 41.35], [-0.03, 10.87, 41.35], [3.27, 10.89, 40.42], [0.65, 9.52, 39.86], [1.4, 7.88, 38.94], [4.06, 6.72, 38.96], [-1.21, 9.54, 38.95], [3.09, 8.05, 38.14], [3.35, 10.93, 37.53], [2.19, 6.79, 36.74], [-0.47, 7.96, 36.71], [2.5, 9.44, 36.73], [0.64, 9.46, 35.84], [3.14, 8.08, 35.24], [1.58, 10.75, 34.33], [-0.9, 9.59, 34.36], [1.27, 8.1, 34.35], [0.42, 6.62, 33.54], [0.68, 9.49, 32.93], [2.38, 9.66, 32.13], [-0.29, 10.83, 32.11], [-0.16, 8.01, 32.12], [3.11, 8.03, 31.24], [0.47, 6.67, 30.65], [-1.05, 9.33, 29.72], [1.57, 8.12, 29.77], [3.77, 6.66, 29.77], [0.67, 9.48, 28.86], [3.24, 8.03, 28.42], [-0.34, 8.26, 27.51], [2.2, 9.31, 27.61], [0.08, 10.89, 27.54], [3.39, 10.72, 27.04]], "relaxed_positions_A": [[3.57, 6.32, 6.52], [3.73, 1.53, 7.18], [2.98, 3.43, 7.15], [3.66, 4.98, 7.55], [2.01, 1.02, 7.88], [1.35, 2.86, 8.31], [0.24, 4.7, 8.13], [4.75, 1.97, 8.82], [1.08, 6.11, 8.91], [2.77, 5.46, 9.11], [2.3, 2.82, 10.12], [3.99, 2.24, 10.32], [-0.5, 12.86, 10.44], [-0.29, 3.66, 11.0], [3.81, 5.56, 11.07], [3.89, 0.99, 11.52], [1.4, 3.4, 11.57], [2.15, 4.87, 11.98], [2.13, 0.2, 12.28], [1.31, 2.1, 12.7], [-0.5, 5.88, 13.03], [4.7, 1.31, 13.46], [3.81, 3.11, 13.75], [-0.59, 4.58, 14.19], [2.94, 0.52, 14.19], [2.13, 2.4, 14.61], [1.11, 4.31, 14.74], [0.44, 1.5, 15.27], [1.98, 5.74, 15.42], [3.69, 5.17, 15.66], [3.14, 2.42, 16.52], [4.84, 1.85, 16.76], [1.23, 6.09, 16.92], [0.57, 3.29, 17.44], [-0.45, 5.2, 17.58], [4.75, 0.62, 17.99], [2.27, 3.01, 17.99], [3.02, 4.49, 18.43], [2.13, 6.28, 18.73], [2.17, 1.72, 19.15], [0.37, 5.5, 19.48], [0.42, 0.93, 19.91], [4.67, 2.73, 20.15], [0.27, 4.19, 20.61], [3.8, 0.13, 20.68], [3.0, 2.03, 21.03], [1.97, 3.93, 21.15], [1.33, 1.14, 21.71], [2.82, 5.37, 21.86], [-0.62, 4.8, 22.05], [4.01, 2.12, 22.87], [0.55, 1.49, 23.19], [2.09, 5.66, 23.36], [1.36, 2.98, 23.85], [0.36, 4.86, 23.85], [0.47, 0.17, 24.28], [3.1, 2.77, 24.3], [3.88, 4.18, 24.83], [3.4, 5.91, 25.76], [3.08, 1.48, 25.41], [2.7, 12.78, 6.52], [2.87, 7.99, 7.18], [2.11, 9.89, 7.15], [2.79, 11.44, 7.55], [1.15, 7.48, 7.88], [0.49, 9.32, 8.31], [-0.63, 11.16, 8.13], [3.89, 8.43, 8.82], [0.21, 12.57, 8.91], [1.9, 11.92, 9.11], [1.43, 9.28, 10.12], [3.12, 8.7, 10.32], [0.36, 6.4, 10.44], [-1.16, 10.12, 11.0], [2.94, 12.02, 11.07], [3.02, 7.45, 11.52], [0.53, 9.87, 11.57], [1.28, 11.33, 11.98], [1.26, 6.66, 12.28], [0.44, 8.56, 12.7], [-1.36, 12.34, 13.03], [3.83, 7.77, 13.46], [2.94, 9.57, 13.75], [-1.46, 11.04, 14.19], [2.08, 6.98, 14.19], [1.26, 8.86, 14.61], [0.25, 10.77, 14.74], [-0.42, 7.96, 15.27], [1.12, 12.2, 15.42], [2.82, 11.63, 15.66], [2.27, 8.88, 16.52], [3.97, 8.31, 16.76], [0.37, 12.55, 16.92], [-0.3, 9.75, 17.44], [-1.31, 11.66, 17.58], [3.88, 7.08, 17.99], [1.4, 9.48, 17.99], [2.15, 10.95, 18.43], [1.26, 12.74, 18.73], [1.31, 8.18, 19.15], [-0.5, 11.96, 19.48], [-0.45, 7.4, 19.91], [3.8, 9.19, 20.18], [-0.6, 10.65, 20.62], [2.93, 6.61, 20.65], [2.14, 8.48, 21.1], [1.08, 10.41, 21.24], [0.44, 7.62, 21.8], [1.96, 11.83, 21.91], [-1.49, 11.23, 22.08], [3.23, 8.6, 23.03], [-0.25, 7.93, 23.34], [1.28, 12.08, 23.47], [0.59, 9.39, 24.03], [-0.51, 11.27, 23.87], [-0.26, 6.7, 24.59], [2.3, 9.05, 24.53], [3.1, 10.52, 25.07], [2.22, 12.68, 25.22], [2.26, 7.6, 25.4], [3.19, 10.98, 43.89], [3.48, 0.7, 43.57], [-0.79, 12.46, 43.56], [1.33, 10.93, 43.58], [-0.02, 0.87, 42.76], [0.79, 12.35, 42.25], [2.5, 12.46, 41.42], [1.61, 0.79, 41.37], [4.54, 2.25, 41.36], [2.71, 2.27, 40.43], [0.08, 0.9, 39.88], [-0.91, 12.18, 38.95], [1.76, 11.02, 38.98], [3.37, 0.92, 38.96], [0.79, 12.36, 38.16], [2.78, 2.31, 37.55], [-0.11, 11.09, 36.75], [2.37, 12.26, 36.73], [1.93, 0.82, 36.74], [0.07, 0.84, 35.85], [0.83, 12.38, 35.25], [1.01, 2.13, 34.35], [3.68, 0.97, 34.37], [-1.03, 12.4, 34.36], [3.26, 10.92, 33.55], [0.12, 0.87, 32.94], [1.81, 1.04, 32.15], [4.29, 2.21, 32.12], [2.68, 12.31, 32.14], [0.81, 12.32, 31.23], [3.34, 10.96, 30.65], [3.57, 0.78, 29.57], [-0.72, 12.44, 29.76], [1.5, 10.98, 29.73], [0.21, 0.99, 28.9], [0.9, 12.31, 28.33], [2.41, 12.41, 27.22], [1.62, 0.72, 27.6], [4.77, 2.39, 27.55], [2.88, 2.15, 27.21], [2.64, 2.37, 43.89], [1.19, 5.01, 43.57], [3.79, 3.85, 43.56], [0.77, 2.32, 43.58], [2.84, 5.18, 42.76], [0.23, 3.73, 42.25], [1.94, 3.85, 41.42], [-0.68, 5.1, 41.37], [2.25, 6.56, 41.36], [0.41, 6.58, 40.43], [2.93, 5.21, 39.88], [3.68, 3.57, 38.95], [1.2, 2.4, 38.98], [1.08, 5.23, 38.96], [0.23, 3.74, 38.16], [0.49, 6.61, 37.55], [4.48, 2.48, 36.75], [1.81, 3.64, 36.73], [-0.36, 5.13, 36.74], [2.92, 5.15, 35.85], [0.28, 3.77, 35.25], [3.87, 6.44, 34.35], [1.38, 5.28, 34.37], [3.56, 3.79, 34.36], [2.71, 2.31, 33.55], [2.97, 5.18, 32.94], [-0.48, 5.35, 32.15], [2.0, 6.51, 32.12], [2.12, 3.69, 32.14], [0.28, 3.72, 31.21], [2.83, 2.34, 30.64], [1.22, 5.05, 29.74], [3.94, 3.87, 29.67], [1.0, 2.38, 29.77], [2.84, 5.18, 28.95], [0.33, 3.92, 28.19], [2.11, 3.9, 27.58], [-0.31, 5.32, 27.21], [2.47, 6.48, 27.57], [0.79, 6.99, 26.62], [0.34, 6.68, 43.89], [-1.1, 9.32, 43.57], [1.5, 8.15, 43.56], [3.62, 6.63, 43.58], [0.54, 9.48, 42.76], [3.09, 8.04, 42.25], [-0.36, 8.15, 41.42], [2.17, 9.4, 41.37], [-0.04, 10.87, 41.36], [3.27, 10.88, 40.43], [0.64, 9.51, 39.88], [1.39, 7.87, 38.95], [4.05, 6.71, 38.98], [-1.22, 9.53, 38.96], [3.08, 8.05, 38.16], [3.34, 10.92, 37.55], [2.18, 6.79, 36.75], [-0.48, 7.95, 36.73], [2.49, 9.44, 36.74], [0.63, 9.46, 35.85], [3.13, 8.08, 35.25], [1.57, 10.74, 34.35], [-0.91, 9.58, 34.37], [1.26, 8.1, 34.36], [0.41, 6.61, 33.55], [0.67, 9.48, 32.94], [2.37, 9.66, 32.15], [-0.3, 10.82, 32.12], [-0.17, 8.0, 32.14], [3.1, 8.02, 31.27], [0.46, 6.67, 30.67], [-1.05, 9.32, 29.73], [1.57, 8.12, 29.78], [3.76, 6.65, 29.79], [0.67, 9.47, 28.87], [3.25, 8.02, 28.44], [-0.33, 8.25, 27.53], [2.2, 9.29, 27.62], [0.07, 10.88, 27.54], [3.38, 10.71, 27.05]], "largest_force_eV_per_A": 0.055}, "run_times": ["structure search with the learned potential PET-MAD and D3 (240 atoms): 557 s on 16 vCPUs (AMD EPYC).", "r²SCAN+rVV10 potentials and edges of a bulk crystal in our DFT code, 2 runs (10 to 20 atoms): 5 to 7 s each on 16 vCPUs (AMD EPYC).", "HSE06 band edges of a bulk crystal in our DFT code, 2 runs (10 to 20 atoms): 7 to 10 s each on 16 vCPUs (AMD EPYC).", "r²SCAN+rVV10 relaxation of a slab in our DFT code, 3 runs (120 to 240 atoms): 80 to 775 s each on 16 vCPUs (AMD EPYC).", "r²SCAN+rVV10 single point of a slab in our DFT code, 3 runs (120 to 240 atoms): 45 to 414 s each on 16 vCPUs (AMD EPYC, Intel Xeon)."]}